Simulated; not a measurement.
{"property": "nucleation of a metal on a surface: a small cluster, flat against heaped", "metal": "Au", "atoms": 5, "substrate": "Ru(0001), with a full layer of H in fcc hollows", "series": ["Au clusters on Ru(0001), with a full layer of H in fcc hollows, by the number of atoms", "Clusters of 5 atoms on Ru(0001), with a full layer of H in fcc hollows, by the metal", "Clusters of 5 Au atoms, by the substrate"], "slab": "The slab was cut from the bulk crystal, with 4 atomic layers. The lowest 2 are held at the bulk's places. Its cell has 80 atoms.", "method": "Plane-wave PAW DFT, with a dipole correction, a 3×3 k-mesh and 0.15 eV of Gaussian smearing, from which the energies are extrapolated to none. r²SCAN+rVV10 (cutoff 510 eV) chose the structures. RPBE (510 eV) and PBEsol (510 eV) relaxed those again wherever they give a value, with no wider search. All are on r²SCAN+rVV10's lattice. In the DFT code each final energy had a search for lower electronic states with collinear spins, which doesn't try every magnetic order. There is no spin–orbit, zero-point or thermal term, and no vibrations were calculated. The free atom is in each method's lowest state, which needn't be the real atom's.", "search": "The learned potentials PET-MAD-S v1.6.0 and PET-OMat-S v1.0.0 (with D3) and a third one relaxed 470 random, grown and altered starts, and any that split or came within 4.3 Å of its periodic image was dropped. r²SCAN+rVV10 at 450 eV on a 2×2 k-mesh shifted off Γ began to relax 27 of their low structures, and went on with 9, of which 5 had the full settings. A potential also chose some of the relaxations' steps, but every structure here ends on DFT's own forces (at most 0.06 eV/Å, or 0.08 in the other relaxed methods).", "definitions": "A cluster is heaped if an atom sits on top of others, or stands over 1.2 Å above one and clearly further from the slab, so an upright one counts. Any other is called flat, and can be tilted, puckered or even three-dimensional. Either may be a saddle. One under which a bond of the slab has parted counts apart, as reacted. Reactions, alloying and defects weren't searched for. But for their difference, the energies are of the lower of flat and heaped, and a positive binding is a gain.", "known_errors": "This method missed our own marks against measurements. In r²SCAN+rVV10, dimers' binding on metals had a median error of 47% (0.09 eV; always guessing the measured median gives 34%), too strong in 6 of 14, with the right sign in 10 of 11 changes over 0.1 eV. Lone atoms' binding, nearly all on metals, had a median error of 26% (0.53 eV; always guessing the measured median gives 15%), too strong in 21 of 26, with the right sign in 48 of 62 changes over 0.1 eV. Whether the flat cluster of six is the lower gave the observed wetting in 50 of 59 pairs, and wrongly said 'wets' in 9 and 'does not wet' in 0, while guessing that metals alone are wetted gets 50. No nitride, silica or passivated face was among these. A search of twice the effort from another seed, on 25 random pairs of this sort, ended over 0.1 eV lower for 8 of 129 structures and as much higher for 1 (by at most 1.2 eV, or 11% of that one's binding against free atoms). It found 6 forms that the first hadn't, and missed 3. With a denser mesh (and a metal one layer thicker) or a wider sheet, the binding per atom of 12 clusters of four against free atoms moved by at most 0.09 eV (2%). Heaped less flat moved by at most 0.11 eV (10% of its mean size), but for one case whose new search missed the lowest heap, by 2.0 eV.", "doubts": ["Some of these results are doubtful; see the notes after them."], "note": "Its flat form's atoms differ in height by 1.1 Å, so that form isn't a level layer.", "energies_eV": {"heaped less flat, for the whole cluster (positive if flat is lower)": {"r²SCAN+rVV10": -0.05, "RPBE": -0.13, "PBEsol": -0.14}, "binding per atom, against lone adatoms": {"r²SCAN+rVV10": 0.66, "RPBE": 0.52, "PBEsol": 0.64}, "binding of the last atom, against a lone adatom": {"r²SCAN+rVV10": 0.61, "RPBE": 0.33, "PBEsol": 0.57}, "energy per atom over the bulk metal": {"r²SCAN+rVV10": 0.94, "RPBE": 0.66, "PBEsol": 0.82}, "binding per atom, against free atoms": {"r²SCAN+rVV10": 2.88, "RPBE": 1.79, "PBEsol": 2.91}, "binding against two clusters, of 3 and 2 atoms": {"r²SCAN+rVV10": 1.49, "RPBE": 0.3, "PBEsol": 1.4}}, "agreement_on_the_sign": {"heaped less flat, for the whole cluster (positive if flat is lower)": "too close to tell, as a value is within 0.05 eV of zero", "binding per atom, against lone adatoms": "all 3 methods agree"}, "reacted_over_the_lowest_intact_in_r²SCAN+rVV10_eV": -0.4, "structures_in_r²SCAN+rVV10": {"surface_cell_ang": [[10.79, 0.0], [-5.39, 9.34]], "flat": {"shape": "three-dimensional", "raised_atoms": 0, "distances_between_neighbours_ang": [2.72, 2.72, 2.72, 2.72, 2.72, 2.72, 2.83], "each_atom's_nearest_in_the_slab_ang": ["H 2.89, H 3.12, H 3.12", "H 1.88, Ru 2.77, Ru 2.88, Ru 3.09", "H 2.04, H 2.24, Ru 2.76, Ru 2.89, Ru 2.94", "H 2.04, H 2.24, Ru 2.76, Ru 2.89, Ru 2.94", "H 1.88, Ru 2.77, Ru 2.88, Ru 3.09"], "heights_over_the_clean_slab's_highest_atom_but_H_ang": [3.53, 2.44, 2.4, 2.4, 2.44], "largest_move_of_a_slab_atom_but_H_ang": 0.07, "bader_charge_e": -0.27, "atoms'_Hirshfeld_moments_muB": [0.0, 0.0, 0.0, 0.0, 0.0], "moment_of_the_cell_muB": 0.0, "work_function_eV": 4.95, "binding_within_the_cluster_lifted_off_and_frozen_eV": 8.83, "binding_of_that_frozen_cluster_to_the_slab_eV": 5.53, "distance_to_its_periodic_image_ang": 5.9, "atoms_from_its_middle_ang": ["Au 0.55 -0.32 0.89", "Au -0.52 1.94 -0.20", "Au 2.17 1.55 -0.24", "Au -0.26 -2.66 -0.24", "Au -1.94 -0.52 -0.20"], "nearest_slab_atoms_ang": ["H -1.76 2.70 -1.40", "H -3.21 0.18 -1.40", "H 1.24 -2.16 -1.52", "H 2.50 0.01 -1.52", "H -0.32 -4.50 -1.51", "H 3.74 2.52 -1.51", "H -2.33 -2.51 -1.47", "H 1.01 3.27 -1.47", "H -0.27 0.16 -1.84", "Ru -0.34 -1.40 -2.70", "Ru 1.04 0.99 -2.70", "Ru -3.05 -1.35 -2.60", "Ru -0.35 3.32 -2.60", "Ru -1.72 1.00 -2.65", "Ru 1.00 -3.69 -2.62", "Ru 3.69 0.98 -2.62", "Ru -1.66 -3.68 -2.61", "Ru 2.36 3.28 -2.61", "H -0.40 4.89 -1.61", "H -4.43 -2.10 -1.61"]}, "heaped": {"shape": "three-dimensional", "raised_atoms": 1, "distances_between_neighbours_ang": [2.66, 2.67, 2.67, 2.75, 2.75, 2.91, 2.91, 3.06], "each_atom's_nearest_in_the_slab_ang": ["H 1.95, Ru 2.74, Ru 2.90, Ru 3.04", "H 1.95, Ru 2.74, Ru 2.90, Ru 3.04", "H 3.75", "H 2.08, H 2.36, H 2.36, Ru 2.80, Ru 2.80, Ru 2.81", "H 2.06, H 2.06, Ru 2.77, Ru 2.95, Ru 2.95"], "heights_over_the_clean_slab's_highest_atom_but_H_ang": [2.42, 2.42, 4.47, 2.33, 2.42], "largest_move_of_a_slab_atom_but_H_ang": 0.09, "bader_charge_e": -0.22, "atoms'_Hirshfeld_moments_muB": [0.0, 0.0, 0.0, 0.0, 0.0], "moment_of_the_cell_muB": 0.0, "work_function_eV": 4.53, "binding_within_the_cluster_lifted_off_and_frozen_eV": 8.24, "binding_of_that_frozen_cluster_to_the_slab_eV": 6.17, "distance_to_its_periodic_image_ang": 7.1, "atoms_from_its_middle_ang": ["Au 0.60 1.42 -0.39", "Au -0.93 -1.23 -0.39", "Au 0.50 -0.29 1.65", "Au -2.15 1.24 -0.48", "Au 1.98 -1.14 -0.39"], "nearest_slab_atoms_ang": ["H -0.90 -2.74 -1.61", "H 1.92 2.15 -1.61", "H 3.35 -0.32 -1.69", "H 1.95 -2.74 -1.69", "H -3.64 2.10 -1.64", "H -0.83 2.82 -1.64", "H -2.86 -0.69 -1.64", "H 0.49 -0.28 -2.10", "Ru 0.51 2.83 -2.74", "Ru -2.19 -1.86 -2.74", "Ru 3.21 -1.86 -2.76", "Ru -3.55 0.51 -2.79", "Ru -2.22 2.82 -2.79", "Ru -0.89 0.52 -2.89", "Ru 0.49 -1.91 -2.82", "Ru 1.90 0.53 -2.82", "H 4.54 -2.62 -1.74", "H 0.55 4.39 -1.77", "H -3.53 -2.68 -1.77"]}, "reacted": {"shape": "three-dimensional", "distances_between_neighbours_ang": [2.69, 2.69, 2.7, 2.73, 2.73, 2.87, 2.94, 2.95], "each_atom's_nearest_in_the_slab_ang": ["H 1.73, Ru 2.78, Ru 2.81, Ru 2.90", "H 3.44", "H 1.73, Ru 2.78, Ru 2.81, Ru 2.90", "H 2.06, H 2.08, H 2.33, Ru 2.79, Ru 2.92, Ru 2.94", "H 2.06, H 2.09, H 2.33, Ru 2.79, Ru 2.91, Ru 2.94"], "heights_over_the_clean_slab's_highest_atom_but_H_ang": [2.38, 4.19, 2.38, 2.4, 2.4], "slab_bonds_parted": {"H–Ru": 4}, "largest_move_of_a_slab_atom_but_H_ang": 0.1, "bader_charge_e": -0.28, "atoms'_Hirshfeld_moments_muB": [0.0, 0.0, 0.0, 0.0, 0.0], "moment_of_the_cell_muB": 0.0, "work_function_eV": 4.68, "distance_to_its_periodic_image_ang": 6.9, "atoms_from_its_middle_ang": ["Au -0.61 -1.91 -0.37", "Au 0.04 0.03 1.44", "Au -1.96 0.43 -0.37", "Au 1.98 -0.52 -0.35", "Au 0.55 1.97 -0.35"], "nearest_slab_atoms_ang": ["H -3.47 1.09 -0.88", "H -0.79 -3.55 -0.88", "H 1.96 2.76 -1.62", "H 3.38 0.32 -1.62", "H 2.06 -2.14 -1.65", "H -0.83 2.85 -1.66", "H 0.50 0.29 -1.96", "Ru -0.82 1.12 -2.81", "Ru 0.56 -1.27 -2.81", "Ru 3.29 -1.23 -2.71", "Ru 0.58 3.46 -2.71", "Ru -0.77 -3.55 -2.65", "Ru -3.46 1.11 -2.65", "Ru -2.12 -1.22 -2.75", "Ru 1.96 1.13 -2.76", "H 0.62 -4.39 -1.74", "H -3.50 2.73 -1.74", "H -3.48 -2.00 -1.71", "H -2.15 -4.38 -1.76", "H -4.88 0.33 -1.76", "H 4.63 -2.01 -1.70", "H 0.58 5.01 -1.70"]}}, "lone_adatom": {"binding_against_the_free_atom_eV": {"r²SCAN+rVV10": 2.22, "RPBE": 1.27, "PBEsol": 2.27}, "in_r²SCAN+rVV10": {"each_atom's_nearest_in_the_slab_ang": ["H 2.12, H 2.12, H 2.12, Ru 2.78, Ru 2.79, Ru 2.79"], "heights_over_the_clean_slab's_highest_atom_but_H_ang": [2.31], "largest_move_of_a_slab_atom_but_H_ang": 0.02, "bader_charge_e": -0.06, "atoms'_Hirshfeld_moments_muB": [0.0], "moment_of_the_cell_muB": 0.0, "work_function_eV": 4.72}}, "free_atom's_unpaired_electrons": {"r²SCAN+rVV10": 1.0, "RPBE": 1.0, "PBEsol": 1.0}, "bulk_metal_cohesive_energy_eV": {"r²SCAN+rVV10": 3.82, "RPBE": 2.46, "PBEsol": 3.73}, "clean_slab_in_r²SCAN+rVV10": {"work_function_eV": 5.06}, "other_runs": "Those of the lone adatom, the clean slab and the other references are in this pair's record of two atoms, and each smaller cluster's in its own.", "notes_on_the_results": {"doubts": ["With 1, 2 and 5 Au a reacted structure lies lower in r²SCAN+rVV10, so the intact ones that the energies use are only metastable."]}, "run_times": ["relaxations with a learned potential, and not DFT, 5 runs (85 atoms): 1 to 20 s each on one shared H100.", "search for a cluster's structures on the learned potential PET-MAD-S v1.6.0 (85 atoms): 453 s on 8 vCPUs (Intel Xeon).", "search for a cluster's structures on the learned potential PET-OMat-S v1.0.0 (85 atoms): 315 s on 8 vCPUs (AMD EPYC).", "r²SCAN+rVV10 points of a first look at a cluster, in the DFT code, 14 runs (85 atoms): 64 to 132 s each on 8 vCPUs (AMD EPYC, AMD EPYC 9755).", "r²SCAN+rVV10 points of a first look at a cluster (first steps chosen on PET-MAD-S v1.6.0, corrected to them), in the DFT code, 7 runs (85 atoms): 62 to 347 s each on 8 vCPUs (AMD EPYC, AMD EPYC 9755, Intel Xeon).", "r²SCAN+rVV10 points of a first look at a cluster (first steps chosen on PET-OMat-S v1.0.0, corrected to them), in the DFT code, 6 runs (85 atoms): 91 to 196 s each on 8 vCPUs (AMD EPYC, AMD EPYC 9755, Intel Xeon).", "r²SCAN+rVV10 points that relax a cluster, with the search for lower states (first steps chosen on PET-MAD-S v1.6.0, corrected to them), in the DFT code, 2 runs (85 atoms): 1,673 to 2,316 s each on 16 vCPUs (Intel Xeon).", "r²SCAN+rVV10 points that relax a cluster, with the search for lower states, in the DFT code, 3 runs (85 atoms): 1,327 to 2,395 s each on 16 vCPUs (AMD EPYC 9755, Intel Xeon).", "RPBE points that relax a cluster, with the search for lower states (first steps chosen on PET-MAD-S v1.6.0, corrected to them), in the DFT code, 2 runs (85 atoms): 479 to 512 s each on 16 vCPUs (AMD EPYC, Intel Xeon).", "PBEsol points that relax a cluster, with the search for lower states (first steps chosen on PET-MAD-S v1.6.0, corrected to them), in the DFT code, 2 runs (85 atoms): 580 to 1,099 s each on 16 vCPUs (Intel Xeon).", "r²SCAN+rVV10 single points of a cluster lifted off its slab, with the search for lower states, in the DFT code, 2 runs (5 atoms): 97 to 141 s each on 8 vCPUs (AMD EPYC 9755)."]}